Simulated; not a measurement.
{"series": "Thermal ALD on γ-TiAl(110) from TiI4", "what_changes": "the co-reactant", "about": "These values are gathered from the members' own records, and the series may have further members that aren't given here. A pair of members is compared in the methods that have both. The methods disagree on it if two put it in opposite orders, each by more than any stated margin, and it's otherwise too close to tell if one is within that margin. Signs are counted likewise. A percentage is null where the mean size is within the margin. Agreement between methods doesn't show that they're right.", "quantities": [{"quantity": "the width of the film's window of self-limited growth up to 400 °C, in K (25 for each temperature in it)", "methods_and_checks": ["Our own mean-field simulations of thermal ALD on one face of the film, every 25 °C from 50 to 650 °C, with rate constants from plane-wave DFT: rev-vdW-DF2's structures and vibrations, and each functional's single points. Doses are 10 Pa of the precursor for 2 s and 100 Pa of each co-reactant for 10 s. optB88-vdW is close kin to rev-vdW-DF2, and RPBE has no dispersion, which can give a molecule a false barrier to landing. The model has only the film's own surface and buries free carbon only where a quantity says so, so it can miss the decomposition that ends a real window. It assumes that by-products never return, so that an uphill cycle can run, that a dose of Si or B limits itself, and that just one layer of a compound film can react in a cycle, and mixes freely. It also assumes that H and a co-reactant's own species don't crowd the precursor's, though in DFT's layers they do. Many windows rest on that, so a note gives rev-vdW-DF2's value with shared crowding where it differs. Each cycle has its own list of steps, whose choice can change a carbon-bearing precursor's growth hundreds of times, and decide whether there is any. A full layer can jam, since a step's products need their whole size in it, which can give a false lack of growth. Growth can be very sensitive to those sizes: making one residue 7% smaller cut one cycle's a hundredfold, and giving fragments that differ only in H their own sizes, in place of one, moved some onsets by over 200 K, in several functionals alike. Growth counts as the film's where it's near its composition, the precursor doesn't go on depositing with its residues, and no one foreign solid stays favoured, with over one atom a nm² of its foreign elements on the face, through all the doses (in unlimited growth, the precursor's) of the last cycle, or of most of the last ones where they swing. One usually is after some dose, so a real film may be impure. Growth doesn't count as self-limited where a longer dose of the precursor, or of a co-reactant with Al or Zn, was found to raise the deposit steeply, to several layers. All four functionals put every checked deposition from a halide, a carbonyl or RuO4 too far uphill, by about half of its enthalpy's mean size, so a lack of growth, or etching, may be false even where they agree. This model missed our pass mark against published processes (70% of each outcome right, and temperatures within 50 K, better than guessing their median and 75% in order). So did an earlier version, whose cases guided its changes. It ran at its own doses, on flat faces, and is fitted to no case, but wasn't built blind to any. Growth counted, self-limited or not, at any temperature that the paper tried, unless one foreign solid stayed favoured. The figures are rev-vdW-DF2's. Its new cases are too few for a pass. Of 6 processes that grew the metal, it grew it in 3, but all of those are just old cases with one more dose. In 6 that grew an oxide or a nitride, it grew no metal, but nothing else either. For 7 precursors, its temperatures of decomposition were a mean 219 K from the published ones (42% of the absolute temperature; +162 K with its sign), or 120 K (23%; +40 K) if their carbon can become graphite, against 85 K for guessing their median. Many of the published ones are only upper bounds, and one is disputed. On the old cases, which are no test of the changes, it grew the metal in 19 of the 24 that did (RPBE in 4, and rev-vdW-DF2 in 2 if every adsorbate crowds every other), and wrongly in 3 of the 11 that didn't. It was off by 78 K (16%; +58 K) in 18 lowest reported temperatures of growth, against 47 K for guessing, and by 267 K (50%; +255 K) in 8 of decomposition, or 126 K (24%; +37 K) with graphite, against 86 K. Temperatures outside 50 to 650 °C count as those ends, and without graphite 9 of the 15 precursors didn't decompose below 650 °C. Most of the processes that grew the metal burn the ligands of Ru, Rh or Ir, and none confirms the model's growth from a chloride, or of a silicide or an aluminide. The model also missed our pass mark on published processes for Co, Cu, Ni, Pt, W and four nitrides, with no silicide or aluminide among them. They were listed beforehand, but the model was then changed after runs on closely related cycles, and a few weren't calculated. In rev-vdW-DF2 it grew the metal in 13 of 15 that did (7 if every adsorbate crowds every other, and 4 in RPBE), though two of those were only a Cu precursor's own decomposition. The count stayed at 13 until more of nitrogen's steps were added, which made it 14, but that came after these results had been seen, so the gain is no test. It grew the metal in just 2 of 12 more that had been set aside as poorer tests. It grew a conducting nitride in 2 of 10 that did, and only from 450 °C. Of 28 that gave an oxide, another nitride or nothing, it wrongly grew the conductor in 11 (4 with that crowding), and nothing in 14. With O₂ or O₃ as the only co-reactant, all 12 processes of Co, Cu, Ni and W really gave oxides, but it gave the metal in 7. It was off by a mean 122 K (23% of the absolute temperature; +89 K with its sign) in 11 lowest reported temperatures of growth, most of all on the nitrides, against 79 K for guessing their median. In 11 temperatures of decomposition, many only bounds and none on Cu or Ni, it was off by 264 K (51%; +264 K), or 135 K (26%; +84 K) with graphite, against 66 K. Those figures count as 650 °C the 2 that didn't grow below that, and the 7 that didn't decompose (1 with graphite)."], "members": [{"member": "Al(C2H5)3", "note": "TiI3 (which is assumed to be as volatile as TiBr3) leaves as fast as its vapour pressure in the model allows at 200 to 225 °C in r²SCAN+rVV10; 200 to 225 °C in optB88-vdW. That rate is an upper bound, and the pressure can be several powers of ten off, so any etching, onset or end of growth there is unsure. Near or below the simulated amounts of C*, DFT's layers rebuild the face or react, so their saturation is unsure, and a real face may go on reacting.", "rev-vdW-DF2": 0.0, "r²SCAN+rVV10": 0.0, "optB88-vdW": 0.0, "RPBE": 0.0}, {"member": "Al(CH3)2Cl and then H2", "note": "TiI3 (which is assumed to be as volatile as TiBr3) leaves as fast as its vapour pressure in the model allows at 200 to 225 °C in r²SCAN+rVV10; 200 to 225 °C in optB88-vdW. That rate is an upper bound, and the pressure can be several powers of ten off, so any etching, onset or end of growth there is unsure. Up to 400 °C the film is etched as TiCl4 in only some functionals (200 to 250 °C in rev-vdW-DF2; 125 and 175 to 250 °C in optB88-vdW), so that may be their error. Near or below the simulated amounts of C*, DFT's layers rebuild the face or react, so their saturation is unsure, and a real face may go on reacting.", "rev-vdW-DF2": 0.0, "r²SCAN+rVV10": 0.0, "optB88-vdW": 0.0, "RPBE": 0.0}, {"member": "Al(CH3)3", "note": "TiI3 (which is assumed to be as volatile as TiBr3) leaves as fast as its vapour pressure in the model allows at 200 to 225 °C in r²SCAN+rVV10; 200 to 225 °C in optB88-vdW. That rate is an upper bound, and the pressure can be several powers of ten off, so any etching, onset or end of growth there is unsure. Near or below the simulated amounts of C*, DFT's layers rebuild the face or react, so their saturation is unsure, and a real face may go on reacting.", "rev-vdW-DF2": 0.0, "r²SCAN+rVV10": 0.0, "optB88-vdW": 0.0, "RPBE": 0.0}, {"member": "Al(CH3)3 and then H2", "note": "TiI3 (which is assumed to be as volatile as TiBr3) leaves as fast as its vapour pressure in the model allows at 200 to 225 °C in r²SCAN+rVV10; 200 to 225 °C in optB88-vdW. That rate is an upper bound, and the pressure can be several powers of ten off, so any etching, onset or end of growth there is unsure. Near or below the simulated amounts of C*, DFT's layers rebuild the face or react, so their saturation is unsure, and a real face may go on reacting.", "rev-vdW-DF2": 0.0, "r²SCAN+rVV10": 0.0, "optB88-vdW": 0.0, "RPBE": 0.0}, {"member": "Al(CH3CH(CH2)CH3)3", "note": "TiI3 (which is assumed to be as volatile as TiBr3) leaves as fast as its vapour pressure in the model allows at 200 to 225 °C in r²SCAN+rVV10; 200 to 225 °C in optB88-vdW. That rate is an upper bound, and the pressure can be several powers of ten off, so any etching, onset or end of growth there is unsure. Near or below the simulated amounts of C*, DFT's layers rebuild the face or react, so their saturation is unsure, and a real face may go on reacting.", "rev-vdW-DF2": 0.0, "r²SCAN+rVV10": 0.0, "optB88-vdW": 0.0, "RPBE": 0.0}, {"member": "Al(N(CH3)2)3 and then H2", "note": "TiI3 (which is assumed to be as volatile as TiBr3) leaves as fast as its vapour pressure in the model allows at 200 to 225 °C in r²SCAN+rVV10; 200 to 225 °C in optB88-vdW. That rate is an upper bound, and the pressure can be several powers of ten off, so any etching, onset or end of growth there is unsure. Near or below the simulated amounts of C* and N*, DFT's layers rebuild the face or react, so their saturation is unsure, and a real face may go on reacting.", "rev-vdW-DF2": 0.0, "r²SCAN+rVV10": 0.0, "optB88-vdW": 0.0, "RPBE": 0.0}, {"member": "AlCl3 and then H2", "note": "TiI3 (which is assumed to be as volatile as TiBr3) leaves as fast as its vapour pressure in the model allows at 200 to 225 °C in r²SCAN+rVV10; 200 to 225 °C in optB88-vdW. That rate is an upper bound, and the pressure can be several powers of ten off, so any etching, onset or end of growth there is unsure. In rev-vdW-DF2 at 325 to 400 °C a dose converts or removes nearly all of the main solid in the one layer within reach, so with a deeper reach it might go on. Near or below the simulated amounts of Cl*, DFT's layers rebuild the face or react, so their saturation is unsure, and a real face may go on reacting.", "rev-vdW-DF2": 0.0, "r²SCAN+rVV10": 0.0, "optB88-vdW": 0.0, "RPBE": 0.0}, {"member": "AlH(CH3)2", "note": "TiI3 (which is assumed to be as volatile as TiBr3) leaves as fast as its vapour pressure in the model allows at 200 to 225 °C in r²SCAN+rVV10; 200 to 225 °C in optB88-vdW. That rate is an upper bound, and the pressure can be several powers of ten off, so any etching, onset or end of growth there is unsure. In rev-vdW-DF2 at 250 to 350 °C a dose converts or removes nearly all of the main solid in the one layer within reach, so with a deeper reach it might go on. Near or below the simulated amounts of C*, DFT's layers rebuild the face or react, so their saturation is unsure, and a real face may go on reacting.", "rev-vdW-DF2": 0.0, "r²SCAN+rVV10": 0.0, "optB88-vdW": 0.0, "RPBE": 0.0}, {"member": "AlH3(N(CH3)3)", "note": "No calculated solid limits how fast AlH3 and AlH2I can leave, so that volatility is assumed. TiI3 (which is assumed to be as volatile as TiBr3) leaves as fast as its vapour pressure in the model allows at 175 to 225 °C in r²SCAN+rVV10; 200 to 225 °C in optB88-vdW. That rate is an upper bound, and the pressure can be several powers of ten off, so any etching, onset or end of growth there is unsure. In rev-vdW-DF2 at 250 to 400 °C a dose converts or removes nearly all of the main solid in the one layer within reach, so with a deeper reach it might go on.", "rev-vdW-DF2": 0.0, "r²SCAN+rVV10": 0.0, "optB88-vdW": 0.0, "RPBE": 0.0}, {"member": "AlI3 and then H2", "note": "TiI3 (which is assumed to be as volatile as TiBr3) leaves as fast as its vapour pressure in the model allows at 200 to 225 °C in r²SCAN+rVV10; 200 to 225 °C in optB88-vdW. That rate is an upper bound, and the pressure can be several powers of ten off, so any etching, onset or end of growth there is unsure. In rev-vdW-DF2 at 275 to 400 °C a dose converts or removes nearly all of the main solid in the one layer within reach, so with a deeper reach it might go on. Near or below the simulated amounts of I*, DFT's layers rebuild the face or react, so their saturation is unsure, and a real face may go on reacting.", "rev-vdW-DF2": 0.0, "r²SCAN+rVV10": 0.0, "optB88-vdW": 0.0, "RPBE": 0.0}], "agreement": {"margin": 25.0, "all methods but RPBE": {"on_each_member's_sign": {"agree": 0, "disagree": 0, "too_close_to_tell": 10}, "on_each_pair's_order": {"agree": 0, "disagree": 0, "too_close_to_tell": 45}}, "all methods": {"on_each_member's_sign": {"agree": 0, "disagree": 0, "too_close_to_tell": 10}, "on_each_pair's_order": {"agree": 0, "disagree": 0, "too_close_to_tell": 45}}, "r²SCAN+rVV10 against rev-vdW-DF2": {"on_each_member's_sign": {"agree": 0, "disagree": 0, "too_close_to_tell": 10}, "on_each_pair's_order": {"agree": 0, "disagree": 0, "too_close_to_tell": 45}, "mean_difference": 0.0, "mean_absolute_difference_as_percent_of_the_mean_size": null, "mean_absolute_difference_in_changes_between_members_as_percent_of_their_mean_size": null}, "optB88-vdW against rev-vdW-DF2": {"on_each_member's_sign": {"agree": 0, "disagree": 0, "too_close_to_tell": 10}, "on_each_pair's_order": {"agree": 0, "disagree": 0, "too_close_to_tell": 45}, "mean_difference": 0.0, "mean_absolute_difference_as_percent_of_the_mean_size": null, "mean_absolute_difference_in_changes_between_members_as_percent_of_their_mean_size": null}, "RPBE against rev-vdW-DF2": {"on_each_member's_sign": {"agree": 0, "disagree": 0, "too_close_to_tell": 10}, "on_each_pair's_order": {"agree": 0, "disagree": 0, "too_close_to_tell": 45}, "mean_difference": 0.0, "mean_absolute_difference_as_percent_of_the_mean_size": null, "mean_absolute_difference_in_changes_between_members_as_percent_of_their_mean_size": null}}}]}